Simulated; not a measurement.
{"series": "Guests in TaB₂, between the sites", "what_changes": "the guest", "about": "These values are gathered from the members' own records, and the series may have further members that aren't given here. A pair of members is compared in the methods that have both. The methods disagree on it if two put it in opposite orders, each by more than any stated margin, and it's otherwise too close to tell if one is within that margin. Signs are counted likewise. A percentage is null where the mean size is within the margin. Agreement between methods doesn't show that they're right.", "quantities": [{"quantity": "the solution energy from the guest's element, in eV", "methods_and_checks": ["Calculated in the DFT code at 0 K, at r²SCAN's structures, which began from a learned potential's search. The other methods are single points. These solution energies haven't been checked against measurements."], "members": [{"member": "Li", "note": "In its lowest form the guest has taken a host atom's site, and pushed that atom out. Its own record lists a doubt.", "r²SCAN": 5.88, "PBEsol": 6.09, "RPBE": 5.7, "optB86b-vdW": 5.79}, {"member": "Be", "note": "In its lowest form the guest has taken a host atom's site, and pushed that atom out. Its own record lists a doubt.", "r²SCAN": 4.78, "PBEsol": 4.98, "RPBE": 4.53, "optB86b-vdW": 4.68}, {"member": "Na", "note": "In its lowest form the guest has taken a host atom's site, and pushed that atom out. Its own record lists a doubt.", "r²SCAN": 11.59, "PBEsol": 11.85, "RPBE": 11.43, "optB86b-vdW": 11.38}, {"member": "Mg", "note": "In its lowest form the guest has taken a host atom's site, and pushed that atom out. Its own record lists a doubt.", "r²SCAN": 9.7, "PBEsol": 9.93, "RPBE": 9.39, "optB86b-vdW": 9.46}, {"member": "Al", "note": "In its lowest form the guest has taken a host atom's site, and pushed that atom out. Its own record lists a doubt.", "r²SCAN": 8.11, "PBEsol": 8.35, "RPBE": 7.78, "optB86b-vdW": 7.92}, {"member": "Si", "note": "In its lowest form the guest has taken a host atom's site, and pushed that atom out. Its own record lists a doubt.", "r²SCAN": 7.96, "PBEsol": 7.95, "RPBE": 7.58, "optB86b-vdW": 7.76}, {"member": "Ti", "note": "In its lowest form the guest has taken a host atom's site, and pushed that atom out. Its own record lists a doubt.", "r²SCAN": 9.26, "PBEsol": 9.32, "RPBE": 8.84, "optB86b-vdW": 8.92}, {"member": "V", "note": "In its lowest form the guest has taken a host atom's site, and pushed that atom out. Its own record lists a doubt.", "r²SCAN": 7.69, "PBEsol": 7.85, "RPBE": 7.33, "optB86b-vdW": 7.49}, {"member": "Cr", "note": "In its lowest form the guest has taken a host atom's site, and pushed that atom out. Its own record lists a doubt.", "r²SCAN": 6.82, "PBEsol": 6.71, "RPBE": 6.25, "optB86b-vdW": 6.4}, {"member": "Mn", "note": "In its lowest form the guest has taken a host atom's site, and pushed that atom out. Its own record lists a doubt.", "r²SCAN": 5.51, "PBEsol": 5.25, "RPBE": 4.92, "optB86b-vdW": 5.0}, {"member": "Fe", "note": "In its lowest form the guest has taken a host atom's site, and pushed that atom out. Its own record lists a doubt.", "r²SCAN": 4.83, "PBEsol": 4.43, "RPBE": 4.23, "optB86b-vdW": 4.25}, {"member": "Co", "note": "In its lowest form the guest has taken a host atom's site, and pushed that atom out. Its own record lists a doubt.", "r²SCAN": 4.09, "PBEsol": 4.03, "RPBE": 3.79, "optB86b-vdW": 3.85}, {"member": "Ni", "note": "In its lowest form the guest has taken a host atom's site, and pushed that atom out. Its own record lists a doubt.", "r²SCAN": 4.15, "PBEsol": 4.31, "RPBE": 4.04, "optB86b-vdW": 4.12}, {"member": "Cu", "note": "In its lowest form the guest has taken a host atom's site, and pushed that atom out. Its own record lists a doubt.", "r²SCAN": 5.84, "PBEsol": 6.01, "RPBE": 5.73, "optB86b-vdW": 5.82}, {"member": "Zn", "note": "In its lowest form the guest has taken a host atom's site, and pushed that atom out. Its own record lists a doubt.", "r²SCAN": 7.41, "PBEsol": 7.58, "RPBE": 7.3, "optB86b-vdW": 7.35}, {"member": "Ga", "note": "In its lowest form the guest has taken a host atom's site, and pushed that atom out. Its own record lists a doubt.", "r²SCAN": 8.48, "PBEsol": 8.61, "RPBE": 8.29, "optB86b-vdW": 8.37}, {"member": "Ge", "note": "In its lowest form the guest has taken a host atom's site, and pushed that atom out. Its own record lists a doubt.", "r²SCAN": 9.86, "PBEsol": 9.83, "RPBE": 9.49, "optB86b-vdW": 9.6}, {"member": "Nb", "note": "In its lowest form the guest has taken a host atom's site, and pushed that atom out. Its own record lists a doubt.", "r²SCAN": 11.06, "PBEsol": 11.5, "RPBE": 10.49, "optB86b-vdW": 10.8}, {"member": "Mo", "note": "In its lowest form the guest has taken a host atom's site, and pushed that atom out. Its own record lists a doubt.", "r²SCAN": 9.44, "PBEsol": 9.62, "RPBE": 8.88, "optB86b-vdW": 9.2}, {"member": "Ru", "note": "In its lowest form the guest has taken a host atom's site, and pushed that atom out. Its own record lists a doubt.", "r²SCAN": 6.21, "PBEsol": 6.52, "RPBE": 5.91, "optB86b-vdW": 6.21}, {"member": "Rh", "note": "In its lowest form the guest has taken a host atom's site, and pushed that atom out. Its own record lists a doubt.", "r²SCAN": 5.58, "PBEsol": 5.83, "RPBE": 5.34, "optB86b-vdW": 5.58}, {"member": "Pd", "note": "In its lowest form the guest has taken a host atom's site, and pushed that atom out. Its own record lists a doubt.", "r²SCAN": 6.64, "PBEsol": 6.7, "RPBE": 6.35, "optB86b-vdW": 6.49}, {"member": "Ag", "note": "In its lowest form the guest has taken a host atom's site, and pushed that atom out. Its own record lists a doubt.", "r²SCAN": 9.54, "PBEsol": 9.44, "RPBE": 9.17, "optB86b-vdW": 9.22}, {"member": "Cd", "note": "In its lowest form the guest has taken a host atom's site, and pushed that atom out. Its own record lists a doubt.", "r²SCAN": 11.42, "PBEsol": 11.37, "RPBE": 11.09, "optB86b-vdW": 11.07}, {"member": "In", "note": "In its lowest form the guest has taken a host atom's site, and pushed that atom out. Its own record lists a doubt.", "r²SCAN": 12.61, "PBEsol": 12.62, "RPBE": 12.27, "optB86b-vdW": 12.29}, {"member": "Sn", "note": "In its lowest form the guest has taken a host atom's site, and pushed that atom out. Its own record lists a doubt.", "r²SCAN": 13.52, "PBEsol": 13.51, "RPBE": 12.96, "optB86b-vdW": 13.12}, {"member": "Sb", "note": "Its own record lists a doubt.", "r²SCAN": 14.41, "PBEsol": 14.38, "RPBE": 13.65, "optB86b-vdW": 13.94}, {"member": "W", "note": "In its lowest form the guest has taken a host atom's site, and pushed that atom out. Its own record lists a doubt.", "r²SCAN": 10.25, "PBEsol": 10.43, "RPBE": 9.68, "optB86b-vdW": 9.96}, {"member": "Re", "note": "In its lowest form the guest has taken a host atom's site, and pushed that atom out. Its own record lists a doubt.", "r²SCAN": 8.31, "PBEsol": 8.63, "RPBE": 7.89, "optB86b-vdW": 8.21}, {"member": "Os", "note": "In its lowest form the guest has taken a host atom's site, and pushed that atom out. Its own record lists a doubt.", "r²SCAN": 7.08, "PBEsol": 7.43, "RPBE": 6.72, "optB86b-vdW": 7.05}, {"member": "Pt", "note": "In its lowest form the guest has taken a host atom's site, and pushed that atom out. Its own record lists a doubt.", "r²SCAN": 6.47, "PBEsol": 6.69, "RPBE": 6.16, "optB86b-vdW": 6.42}, {"member": "Au", "note": "In its lowest form the guest has taken a host atom's site, and pushed that atom out. Its own record lists a doubt.", "r²SCAN": 8.91, "PBEsol": 8.94, "RPBE": 8.51, "optB86b-vdW": 8.68}], "agreement": {"margin": 0.05, "PBEsol against r²SCAN": {"on_each_member's_sign": {"agree": 32, "disagree": 0}, "on_each_pair's_order": {"agree": 487, "disagree": 3, "too_close_to_tell": 6}, "mean_difference": 0.102, "mean_absolute_difference_as_percent_of_the_mean_size": 2.1, "mean_absolute_difference_in_changes_between_members_as_percent_of_their_mean_size": 6.5}, "RPBE against r²SCAN": {"on_each_member's_sign": {"agree": 32, "disagree": 0}, "on_each_pair's_order": {"agree": 491, "disagree": 1, "too_close_to_tell": 4}, "mean_difference": -0.366, "mean_absolute_difference_as_percent_of_the_mean_size": 4.4, "mean_absolute_difference_in_changes_between_members_as_percent_of_their_mean_size": 6.0}, "optB86b-vdW against r²SCAN": {"on_each_member's_sign": {"agree": 32, "disagree": 0}, "on_each_pair's_order": {"agree": 491, "disagree": 1, "too_close_to_tell": 4}, "mean_difference": -0.219, "mean_absolute_difference_as_percent_of_the_mean_size": 2.7, "mean_absolute_difference_in_changes_between_members_as_percent_of_their_mean_size": 5.7}}}, {"quantity": "the migration barrier as an interstitial, along the easiest direction, in eV", "methods_and_checks": ["Calculated in the DFT code at 0 K, at r²SCAN's structures, which began from a learned potential's search. The other methods are single points. Interstitials' barriers in compounds haven't been checked against measurements."], "members": [{"member": "Li", "note": "In its lowest form the guest has taken a host atom's site, and pushed that atom out. Its own record lists a doubt.", "r²SCAN": 1.27, "PBEsol": 1.03, "RPBE": 1.32, "optB86b-vdW": 1.16}, {"member": "Be", "note": "In its lowest form the guest has taken a host atom's site, and pushed that atom out. Its own record lists a doubt.", "r²SCAN": 2.24, "PBEsol": 1.98, "RPBE": 2.18, "optB86b-vdW": 2.1}, {"member": "Na", "note": "In its lowest form the guest has taken a host atom's site, and pushed that atom out. Its own record lists a doubt.", "r²SCAN": 1.36, "PBEsol": 1.29, "RPBE": 1.49, "optB86b-vdW": 1.31}, {"member": "Mg", "note": "In its lowest form the guest has taken a host atom's site, and pushed that atom out. Its own record lists a doubt.", "r²SCAN": 3.26, "PBEsol": 3.07, "RPBE": 3.22, "optB86b-vdW": 3.08}, {"member": "Al", "note": "In its lowest form the guest has taken a host atom's site, and pushed that atom out. Its own record lists a doubt.", "r²SCAN": 3.28, "PBEsol": 3.39, "RPBE": 3.04, "optB86b-vdW": 3.17}, {"member": "Si", "note": "In its lowest form the guest has taken a host atom's site, and pushed that atom out. Its own record lists a doubt.", "r²SCAN": 3.71, "PBEsol": 3.53, "RPBE": 3.5, "optB86b-vdW": 3.5}, {"member": "Ti", "note": "In its lowest form the guest has taken a host atom's site, and pushed that atom out. Its own record lists a doubt.", "r²SCAN": 1.83, "PBEsol": 1.67, "RPBE": 1.83, "optB86b-vdW": 1.7}, {"member": "V", "note": "In its lowest form the guest has taken a host atom's site, and pushed that atom out. Its own record lists a doubt.", "r²SCAN": 2.22, "PBEsol": 2.03, "RPBE": 2.29, "optB86b-vdW": 2.05}, {"member": "Cr", "note": "In its lowest form the guest has taken a host atom's site, and pushed that atom out. Its own record lists a doubt.", "r²SCAN": 2.38, "PBEsol": 2.14, "RPBE": 2.41, "optB86b-vdW": 2.21}, {"member": "Mn", "note": "In its lowest form the guest has taken a host atom's site, and pushed that atom out. Its own record lists a doubt.", "r²SCAN": 2.71, "PBEsol": 2.48, "RPBE": 2.7, "optB86b-vdW": 2.52}, {"member": "Fe", "note": "In its lowest form the guest has taken a host atom's site, and pushed that atom out. Its own record lists a doubt.", "r²SCAN": 2.98, "PBEsol": 2.78, "RPBE": 2.95, "optB86b-vdW": 2.79}, {"member": "Co", "note": "In its lowest form the guest has taken a host atom's site, and pushed that atom out. Its own record lists a doubt.", "r²SCAN": 3.06, "PBEsol": 2.88, "RPBE": 3.01, "optB86b-vdW": 2.87}, {"member": "Ni", "note": "In its lowest form the guest has taken a host atom's site, and pushed that atom out. Its own record lists a doubt.", "r²SCAN": 3.17, "PBEsol": 2.99, "RPBE": 3.12, "optB86b-vdW": 3.0}, {"member": "Cu", "note": "In its lowest form the guest has taken a host atom's site, and pushed that atom out. Its own record lists a doubt.", "r²SCAN": 3.5, "PBEsol": 3.32, "RPBE": 3.42, "optB86b-vdW": 3.32}, {"member": "Zn", "note": "In its lowest form the guest has taken a host atom's site, and pushed that atom out. Its own record lists a doubt.", "r²SCAN": 4.02, "PBEsol": 3.81, "RPBE": 3.89, "optB86b-vdW": 3.8}, {"member": "Ga", "note": "In its lowest form the guest has taken a host atom's site, and pushed that atom out. Its own record lists a doubt.", "r²SCAN": 2.93, "PBEsol": 2.79, "RPBE": 2.74, "optB86b-vdW": 2.8}, {"member": "Ge", "note": "In its lowest form the guest has taken a host atom's site, and pushed that atom out. Its own record lists a doubt.", "r²SCAN": 3.03, "PBEsol": 3.11, "RPBE": 2.77, "optB86b-vdW": 2.88}, {"member": "Nb", "note": "In its lowest form the guest has taken a host atom's site, and pushed that atom out. Its own record lists a doubt.", "r²SCAN": 1.37, "PBEsol": 1.16, "RPBE": 1.2, "optB86b-vdW": 1.18}, {"member": "Mo", "note": "In its lowest form the guest has taken a host atom's site, and pushed that atom out. Its own record lists a doubt.", "r²SCAN": 2.74, "PBEsol": 2.8, "RPBE": 2.6, "optB86b-vdW": 2.63}, {"member": "Ru", "note": "In its lowest form the guest has taken a host atom's site, and pushed that atom out. Its own record lists a doubt.", "r²SCAN": 4.01, "PBEsol": 3.83, "RPBE": 3.91, "optB86b-vdW": 3.79}, {"member": "Rh", "note": "In its lowest form the guest has taken a host atom's site, and pushed that atom out. Its own record lists a doubt.", "r²SCAN": 4.23, "PBEsol": 4.12, "RPBE": 4.12, "optB86b-vdW": 4.02}, {"member": "Pd", "note": "In its lowest form the guest has taken a host atom's site, and pushed that atom out. Its own record lists a doubt.", "r²SCAN": 4.31, "PBEsol": 4.22, "RPBE": 4.19, "optB86b-vdW": 4.13}, {"member": "Ag", "note": "In its lowest form the guest has taken a host atom's site, and pushed that atom out. Its own record lists a doubt.", "r²SCAN": 3.54, "PBEsol": 3.78, "RPBE": 3.32, "optB86b-vdW": 3.47}, {"member": "Cd", "note": "In its lowest form the guest has taken a host atom's site, and pushed that atom out. Its own record lists a doubt.", "r²SCAN": 2.75, "PBEsol": 2.56, "RPBE": 2.58, "optB86b-vdW": 2.64}, {"member": "In", "note": "In its lowest form the guest has taken a host atom's site, and pushed that atom out. Its own record lists a doubt.", "r²SCAN": 2.3, "PBEsol": 2.38, "RPBE": 2.1, "optB86b-vdW": 2.24}, {"member": "Sn", "note": "In its lowest form the guest has taken a host atom's site, and pushed that atom out. Its own record lists a doubt.", "r²SCAN": 2.13, "PBEsol": 2.02, "RPBE": 2.03, "optB86b-vdW": 2.1}, {"member": "Sb", "note": "Its own record lists a doubt.", "r²SCAN": 1.96, "PBEsol": 1.95, "RPBE": 1.92, "optB86b-vdW": 1.86}, {"member": "W", "note": "In its lowest form the guest has taken a host atom's site, and pushed that atom out. Its own record lists a doubt.", "r²SCAN": 2.13, "PBEsol": 2.04, "RPBE": 1.97, "optB86b-vdW": 2.01}, {"member": "Re", "note": "In its lowest form the guest has taken a host atom's site, and pushed that atom out. Its own record lists a doubt.", "r²SCAN": 3.32, "PBEsol": 3.45, "RPBE": 3.04, "optB86b-vdW": 3.18}, {"member": "Os", "note": "In its lowest form the guest has taken a host atom's site, and pushed that atom out. Its own record lists a doubt.", "r²SCAN": 4.34, "PBEsol": 4.44, "RPBE": 4.1, "optB86b-vdW": 4.17}, {"member": "Pt", "note": "In its lowest form the guest has taken a host atom's site, and pushed that atom out. Its own record lists a doubt.", "r²SCAN": 4.61, "PBEsol": 4.52, "RPBE": 4.32, "optB86b-vdW": 4.42}, {"member": "Au", "note": "In its lowest form the guest has taken a host atom's site, and pushed that atom out. Its own record lists a doubt.", "r²SCAN": 4.04, "PBEsol": 4.0, "RPBE": 3.78, "optB86b-vdW": 3.89}], "agreement": {"margin": 0.05, "all methods": {"on_each_member's_sign": {"agree": 32, "disagree": 0}, "on_each_pair's_order": {"agree": 453, "disagree": 21, "too_close_to_tell": 22}}, "PBEsol against r²SCAN": {"on_each_member's_sign": {"agree": 32, "disagree": 0}, "on_each_pair's_order": {"agree": 465, "disagree": 6, "too_close_to_tell": 25}, "mean_difference": -0.0991, "mean_absolute_difference_as_percent_of_the_mean_size": 5.0, "mean_absolute_difference_in_changes_between_members_as_percent_of_their_mean_size": 13.4}, "RPBE against r²SCAN": {"on_each_member's_sign": {"agree": 32, "disagree": 0}, "on_each_pair's_order": {"agree": 468, "disagree": 6, "too_close_to_tell": 22}, "mean_difference": -0.115, "mean_absolute_difference_as_percent_of_the_mean_size": 4.5, "mean_absolute_difference_in_changes_between_members_as_percent_of_their_mean_size": 11.8}, "optB86b-vdW against r²SCAN": {"on_each_member's_sign": {"agree": 32, "disagree": 0}, "on_each_pair's_order": {"agree": 474, "disagree": 0, "too_close_to_tell": 22}, "mean_difference": -0.148, "mean_absolute_difference_as_percent_of_the_mean_size": 5.0, "mean_absolute_difference_in_changes_between_members_as_percent_of_their_mean_size": 5.3}}}]}